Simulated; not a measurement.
{"reaction": "CoCp(CO) + SiH3OH → CoH(OSiH3)Cp(CO)", "site": "SiH3OH stands for a lone silanol, in its smallest model. The surface is silica.", "fragment": "CoCp(CO) is a fragment of the precursor CoCp(CO)2, and the cost of making it is left out.", "what": "Oxidative addition. It breaks H–O, and makes Co–H and Co–O.", "abbreviations": {"Cp": "cyclopentadienyl, C5H5"}, "about": "In area-selective deposition, unwanted growth often starts at a few sites or flaws of the surface that should stay bare. This is one first reaction at such a site, of a precursor, a fragment of one, an inhibitor, a co-reactant or a by-product. The second reactant is a small molecule that stands for one site of a surface, and its other groups only cap the bonds that would go on into the solid. It's free in the gas, so it lacks the solid's stiffness, crowding and neighbouring sites, and a cap that bends round and binds can set a value or a trend. Each molecule is taken as a monomer, though some dimerise, as many of Al's do. The entropies and rates are those of two free molecules, so they don't give a chance of sticking to a surface. The reaction was listed by rule, so the same pair may react faster in another way, and its molecules may never have been made. A complex may be held by a cap, and needn't be the lowest. Formulas show which atoms were joined at the start, and no multiple bonds.", "method": {"program": "PySCF 2.15.1, in Gaussian basis sets with density fitting. Elements beyond Kr have scalar-relativistic core potentials, and lighter ones no relativity.", "search": "The learned potential OrbMol-v2 searched each molecule's shapes, conformers and spins. It sought the path from random guesses with the bonds half made, and by drawing the free molecules together, and followed each saddle down on both sides. Isomers of one complex are taken to interconvert freely.", "structures": "The lowest few forms of each molecule and the lowest path's saddles were relaxed in ωB97X-D3(BJ), in def2-TZVP with def2-SVP on C and H. So were that path's intermediates, and the reactants' complex and the deepest one where the potential binds them by over 34 kJ/mol, in one whole spin. That functional also gave the harmonic vibrations (by finite differences), the dipoles, the Mayer bond orders and the Hirshfeld charges, whose free atoms are spherical, spin-restricted Hartree–Fock ones.", "energies": "Single points on those structures in def2-TZVPD, with no counterpoise correction. ωB97M-V is the main method, and each molecule has the spin that is lowest in it. Open shells are unrestricted, and so is a singlet saddle, pair's complex or molecule with a partly filled d shell, where ωB97X-D3(BJ) finds that lower. Those states were tested for stability only in that functional, from which the others start. The d⁰ molecules of Cr, Ru and Os were tested too, unless a doubt says otherwise, but are taken as open shells only where all four functionals prefer that by 8 kJ/mol or more, since exact exchange favours it. Other singlet molecules are restricted and untested. r²SCAN has no exact exchange, and usually puts barriers too low. Spin–orbit coupling is left out, but for the levels of free O, OH and halogen atoms, which are from separate first-order PBE0 runs in our DFT code.", "CCSD(T)": "On restricted Hartree–Fock orbitals with a frozen core, in def2-TZVPP, plus MP2's change on going to def2-QZVPP. It isn't extrapolated to a complete basis. Transition metals' outer s and p shells, and the d shells of Ga to Br and In to I, are correlated in these valence bases with no counterpoise correction, which overbinds their saddles and complexes (by up to 26 kJ/mol, or 39%, in a few tests in MP2).", "thermal_terms": "Ideal gases at 1 bar, of rigid rotors with unscaled harmonic vibrations, each in one conformer. The entropy of modes under about 100 cm⁻¹ is damped by Grimme's formula. All the methods share these terms.", "rates": "Transition-state theory from the free reactants over each saddle, with Eckart's tunnelling. That is in series with their meeting, as hard spheres 5 Å across, and with the products' parting, by detailed balance with such a meeting (or for a single product, with its falling apart at kT/h). They're forward rates, in the limit of high pressure, with any complex in a steady state. An error of 10 kJ/mol changes one eightfold at 300 °C. The shared entropies' error can be tenfold too, and isn't in the spread."}, "known_errors": ["Against measurements on small molecules, ωB97M-V missed three of our five marks. Its reaction enthalpies are off by 7 kJ/mol on average (8%) in 27 cases with no transition metal, which passed, and by 20 (24%) in 14 with one, which missed. Its 16 rates of abstraction are off threefold on average, which passed. Its 12 other rates are off twentyfold, and their changes between like cases by 106%, which missed. The worst are its only two of transition metals: Ti(NMe2)4 with NH3 is ten million times too slow, for no known reason, and Fe(CO)4 with H2, which changes spin, 20,000 times too fast. Its 20 activation energies are off by 7 kJ/mol (42%), which missed. In that order CCSD(T), which lacks that Ti case, is off by 6%, 16%, elevenfold, eightfold and 21%. Four more cases have no calculated rate. Nearly all the rates are of silanes and germanes, and none is of Mo, W, Ru, Rh or Ir, nor of an exchange between centres, a silylation, an addition to an oxo or a transfer of O.", "In 47 random cases with a rate, most of them small, a separate search from other random starts gave one over ten times higher in 1 (2%), by 300,000 times, and over ten times lower in 2.", "DFT refines only the potential's lowest saddle for a stage, unless that fails. ", "No site's model was checked against a measurement on a surface. So a small difference between two sites may be chance."], "molecules": {"CoCp(CO)": {"spin": "triplet", "charges_e": ["Co +0.15"], "dipole_D": 1.0, "symmetry_number": 1}, "SiH3OH": {"spin": "singlet", "reacting_bonds": ["H–O 0.96 Å, order 0.94"], "dipole_D": 1.35, "symmetry_number": 1}, "CoH(OSiH3)Cp(CO)": {"spin": "singlet", "reacting_bonds": ["Co–H 1.44 Å, order 0.83", "Co–O 1.87 Å, order 0.78"], "charges_e": ["Co +0.13"], "dipole_D": 5.05, "symmetry_number": 1}}, "the_parted_bond_in_the_product": "H–O 2.39 Å, order 0.00", "reaction_enthalpy_at_298_K_kJ_mol": {"ωB97M-V": 26.1, "PW6B95-D3(BJ)": 36.8, "PBE0-D3(BJ)": 39.2, "r²SCAN-D4": -19.7, "CCSD(T)": -26.6, "range": "65.8 kJ/mol, 222% of their mean size", "signs": "differ"}, "of_which_zero_point_kJ_mol": 4.3, "reaction_entropy_at_298_K_J_mol_K": -188.5, "ωB97M-V_reaction_free_energy_at_1_bar_kJ_mol": {"100 °C": 96.9, "200 °C": 116.5, "300 °C": 136.0, "400 °C": 155.4}, "paths": [{"whole_spin": "singlet", "tries": 264, "path": "The lowest found. A lower one may exist.", "stages": [{"saddle_between": "the reactants' complex and the product, by descents on the potential, whose saddle is like this one", "imaginary_mode_cm-1": "1205i", "enthalpy_over_the_free_reactants_at_298_K_kJ_mol": {"ωB97M-V": 95.0, "PW6B95-D3(BJ)": 99.4, "PBE0-D3(BJ)": 97.1, "r²SCAN-D4": 36.6, "CCSD(T)": 31.4, "range": "68.0 kJ/mol, 95% of their mean size", "signs": "agree"}, "of_which_zero_point_kJ_mol": -1.4, "entropy_at_298_K_J_mol_K": -186.8, "parting": ["H–O 1.40 Å, order 0.24"], "forming": ["Co–H 1.47 Å, order 0.63", "Co–O 1.93 Å, order 0.56"], "charge_on_the_first_reactants_atoms_e": 0.19, "structure_Å": "Co 0.00 0.00 0.00; C -0.65 -0.63 1.92; H -1.06 0.03 2.69; C -1.38 -1.33 0.94; H -2.45 -1.29 0.79; C -0.43 -2.03 0.11; H -0.69 -2.62 -0.77; C 0.88 -1.81 0.62; H 1.80 -2.21 0.22; C 0.76 -0.88 1.69; H 1.58 -0.48 2.29; C 0.60 1.63 0.30; O 1.05 2.64 0.58; O -0.66 0.19 -1.80; H 0.65 0.11 -1.32; Si -1.47 1.57 -2.14; H -1.98 1.50 -3.53; H -2.63 1.77 -1.21; H -0.60 2.77 -2.01"}]}, {"whole_spin": "triplet", "tries": 264, "path": "The lowest found. A lower one may exist.", "stages": [{"saddle_between": "the reactants' complex and the product, by descents on the potential, whose saddle is like this one", "imaginary_mode_cm-1": "938i", "enthalpy_over_the_free_reactants_at_298_K_kJ_mol": {"ωB97M-V": 121.1, "PW6B95-D3(BJ)": 123.3, "PBE0-D3(BJ)": 121.5, "r²SCAN-D4": 93.3, "range": "30.0 kJ/mol, 26% of their mean size", "signs": "agree"}, "of_which_zero_point_kJ_mol": -9.2, "entropy_at_298_K_J_mol_K": -159.1, "parting": ["H–O 1.58 Å, order 0.14"], "forming": ["Co–H 1.47 Å, order 0.67", "Co–O 1.94 Å, order 0.63"], "charge_on_the_first_reactants_atoms_e": 0.26, "spin_on_them": 2.02, "structure_Å": "Co 0.00 0.00 0.00; C 1.19 -1.38 1.28; H 1.65 -1.06 2.22; C -0.12 -1.90 1.13; H -0.83 -2.08 1.93; C -0.32 -2.20 -0.26; H -1.22 -2.62 -0.70; C 0.86 -1.85 -0.95; H 1.02 -1.95 -2.03; C 1.78 -1.30 -0.01; H 2.79 -0.95 -0.24; C -0.15 1.38 1.30; O -0.13 2.20 2.09; O -0.60 0.96 -1.57; H 0.71 1.09 -0.69; Si -0.51 0.42 -3.11; H 0.91 0.28 -3.56; H -1.16 -0.91 -3.28; H -1.19 1.39 -4.01"}], "lowest_complexes_found": [{"what": "the reactants' complex", "enthalpy_over_the_free_reactants_at_298_K_kJ_mol": {"ωB97M-V": -30.2, "PW6B95-D3(BJ)": -27.7, "PBE0-D3(BJ)": -27.0, "r²SCAN-D4": -28.4, "range": "3.2 kJ/mol, 11% of their mean size", "signs": "agree"}, "entropy_at_298_K_J_mol_K": -148.7, "parting": ["H–O 0.96 Å, order 0.92"], "forming": ["Co–H 2.74 Å, order 0.02", "Co–O 2.26 Å, order 0.20"], "charge_on_the_first_reactants_atoms_e": -0.13, "spin_on_them": 1.95}]}], "rates": {"whole_spin": "singlet", "°C": [100, 200, 300, 400], "log10_rate_constant_cm3_per_molecule_and_s": {"ωB97M-V": [-29.1, -26.3, -24.5, -23.1], "PW6B95-D3(BJ)": [-29.7, -26.8, -24.9, -23.5], "PBE0-D3(BJ)": [-29.4, -26.5, -24.6, -23.3], "r²SCAN-D4": [-20.9, -19.9, -19.1, -18.6], "CCSD(T)": [-20.2, -19.3, -18.7, -18.2], "range": [9.5, 7.5, 6.2, 5.3]}, "ωB97M-V_log10_chance_per_collision": [-19.6, -16.9, -15.1, -13.8], "ωB97M-V_limited_at_300_°C_by": "a saddle", "ωB97M-V_tunnelling_factor_at_the_highest_saddle": [2.9, 1.9, 1.5, 1.4]}, "doubts": ["Some of these results are doubtful; see the notes after them."], "notes_on_the_results": {"doubts": ["The rate is the singlet path's, which the reactants in their lowest spins can reach only by a change of spin. That crossing wasn't calculated, and can make it far slower.", "The triplet path, which the reactants enter with no crossing, gives a log10 rate constant of -25.5 at 300 °C in ωB97M-V, which is what would remain if they never crossed on the way in."]}, "run_times": ["search over shapes, conformers and spins, with the learned potential OrbMol-v2, 3 runs (6 to 19 atoms): 14 to 180 s each on 4 vCPUs (AMD EPYC, Intel Xeon).", "ωB97X-D3(BJ) relaxations and vibrations, and single points in four functionals, in PySCF, 2 runs (13 to 19 atoms): 1,400 to 4,957 s each on 8 vCPUs (AMD EPYC).", "ωB97X-D3(BJ) relaxations and vibrations, and single points in four functionals, in PySCF (6 atoms): 55 s on 4 vCPUs (AMD EPYC).", "search for a reaction's path, with the learned potential OrbMol-v2, 6 runs (19 atoms): 512 to 619 s each on 16 vCPUs (AMD EPYC).", "ωB97X-D3(BJ) saddle search and vibrations, and single points in four functionals, in PySCF, 2 runs (19 atoms): 1,811 to 2,754 s each on 8 vCPUs (AMD EPYC).", "CCSD(T) in a triple-zeta basis, and MP2 in that and a quadruple-zeta one, in PySCF, 3 runs (13 to 19 atoms): 13,247 to 19,295 s each on 32 vCPUs (AMD EPYC, Intel Xeon).", "ωB97X-D3(BJ) relaxation of a complex, its vibrations, and single points in four functionals, in PySCF (19 atoms): 5,279 s on 8 vCPUs (AMD EPYC).", "CCSD(T) in a triple-zeta basis, and MP2 in that and a quadruple-zeta one, in PySCF (6 atoms): 28 s on 4 vCPUs (AMD EPYC)."]}